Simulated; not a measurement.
{"title": "Diffusion of Ru through Ti₂N, as an interstitial", "series": ["Guests in Ti₂N, between the sites", "Ru in conducting nitrides, between the sites"], "method": "Plane-wave PAW DFT in our DFT code, in a neutral periodic cell of the ideal crystal, of fixed size, at 0 K, with no zero-point energy or spin–orbit coupling. The learned potential PET-MAD-S 1.6 proposed starting structures, and gives none of the values. r²SCAN relaxed them with quicker settings: a 2×2×2 k-mesh, a smearing of 0.2 eV, coarser grids, larger cores for a host's late metals, and plane waves that fade out around 390 eV. r²SCAN's energies are single points at those structures, on a 6×6×6 mesh (interpolated from a coarser one) with that cutoff at 510 eV and a search for lower electronic and magnetic states, and are extrapolated from a smearing of 0.1 eV to none. PBEsol, RPBE and optB86b-vdW gave single points on the coarse mesh, with spin only where r²SCAN has moments and with those structures stretched to each one's own lattice, and take r²SCAN's correction for the mesh. HSE06 did likewise at r²SCAN's lattice, for r²SCAN's lowest form and highest saddle alone, though a hybrid on so coarse a mesh is unreliable in a conductor.", "search": "The potential found 12 forms and tried 68 paths between them. r²SCAN then made 22 relaxations, screened the saddles that could matter by single points, and made 32 climbing-image elastic bands, from bent starts. No saddle's vibrations were calculated. The search lets the guest push out a host atom that stays near, but adds no other defect to the ideal crystal. This is diffusion through the perfect lattice, while in a real film grain boundaries are often much faster.", "definitions": "The migration barrier is the highest saddle of the lowest path found on which the guest can travel without end, over the defect's lowest form. The highest saddle over the guest's own element is the solution energy plus the barrier. The guest comes from hexagonal close-packed Ru. A relaxation volume is by how much the defect would swell the crystal at a fixed shape (which the bulk modulus also assumes), and directions are on the conventional cell's three axes.", "known_errors": "Interstitials' barriers in compounds haven't been checked against measurements. In tests, a final mesh 1.6 times as dense moved 9 barriers by 0.01 eV on average (0.4% of their size, and 0.03 eV at most), and 21 vacancies' formation energies by 0.03 eV on average (1.4% of their size, and 0.13 eV at most). Cells of twice the size moved 14 barriers by 0.09 eV on average (3.0% of their size, and 0.39 eV at most), and 12 vacancies' formation energies by 0.07 eV on average (2.3% of their size, and 0.29 eV at most). VASP in our DFT code's place moved 7 barriers by 0.01 eV on average (0.3% of their size, and 0.02 eV at most), and 4 vacancies' formation energies by 0.01 eV on average (0.3% of their size, and 0.02 eV at most). The search can miss a lower path or form. Of 53 routes that a test searched again, twice as hard and with other potentials, 4 ended with a saddle or a resting form over 0.1 eV lower, and 2 with one that much higher, by up to 23% of the barrier. ", "doubts": ["Some of these results are doubtful; see the notes after them."], "host": {"name": "Ti₂N", "structure": "anti-rutile", "space_group": "P4_2/mnm (136)", "r²SCAN lattice constants, Å": [4.935, 4.935, 3.023], "r²SCAN bulk modulus, GPa": 217, "supercell": "96 sites, at least 11.57 Å from their images", "formation energy, eV per atom": {"r²SCAN": -1.47, "PBEsol": -1.47, "RPBE": -1.18, "optB86b-vdW": -1.45}, "r²SCAN chemical potentials, in eV from the pure elements'": {"Ti-rich": {"Ti": 0.0, "N": -4.4}, "N-rich": {"Ti": -2.2, "N": 0.0}}}, "values": {"migration barrier, eV": {"r²SCAN": 0.23, "PBEsol": 0.07, "RPBE": 0.16, "optB86b-vdW": 0.14, "HSE06": 0.33}, "solution energy, eV": {"r²SCAN": 4.37, "PBEsol": 4.57, "RPBE": 4.33, "optB86b-vdW": 4.26}, "highest saddle over the guest's own element, eV": {"r²SCAN": 4.59, "PBEsol": 4.64, "RPBE": 4.48, "optB86b-vdW": 4.4}, "directions": "That barrier is for travel along [0 0 1] or any equivalent.", "migration barrier in all three dimensions, eV": {"r²SCAN": 2.13, "PBEsol": 2.15, "RPBE": 1.9, "optB86b-vdW": 2.14}, "agreement": "r²SCAN, PBEsol, RPBE and optB86b-vdW put the migration barrier from 0.07 to 0.23 eV, a spread of 70% of r²SCAN's value."}, "rates": {"about": "Each is log₁₀ of a rate in s⁻¹, as ν exp(−E/kT) with that functional's energy. ν is 1.8 THz, the frequency in a sine-shaped well of the limiting hop's r²SCAN height, length and mass. That leaves out the entropy and the number of equivalent hops, which can add two or more decades, and an error of 0.1 eV is 0.75 decades at 400 °C. Where the barrier is under a few kT, this law doesn't hold.", "one interstitial's passages over the highest saddle": {"100 °C": {"r²SCAN": 9.2, "PBEsol": 11.2, "RPBE": 10.1, "optB86b-vdW": 10.3}, "400 °C": {"r²SCAN": 10.5, "PBEsol": 11.7, "RPBE": 11.1, "optB86b-vdW": 11.2}, "800 °C": {"r²SCAN": 11.2, "PBEsol": 11.9, "RPBE": 11.5, "optB86b-vdW": 11.6}}}, "the lowest form, in r²SCAN": {"form": "The guest lies off the sites, 1.33 Å from the nearest. Empty or shared sites: Ti (1.3 Å from the guest), N (1.7 Å from the guest). An atom of Ti lies off the sites, 2.04 Å from the guest. An atom of N (3.1 Å from the guest) lies off the sites, 1.96 Å from an atom of Ti.", "guest's nearest atoms' distances, Å": {"Ti": [2.04, 2.35, 2.35, 2.48]}, "guest's moment, μB": 0.0, "relaxation volume, Å³": 15.1, "atoms around the guest (x y z from it, Å)": "Ti 1.98 -0.49 -0.01; Ti -1.53 -0.84 1.57; Ti -1.53 -0.84 -1.59; Ti -1.67 1.83 -0.01; Ti 0.92 2.31 1.47; Ti 0.92 2.31 -1.49; N 2.45 0.85 1.52; N 2.45 0.85 -1.54; N -2.63 -1.68 -0.01; Ti 0.85 -2.65 1.52; Ti 0.85 -2.65 -1.53; Ti 1.26 -0.16 2.93; Ti 1.26 -0.16 -2.95; N -2.73 0.84 1.50; N -2.73 0.84 -1.52; N -0.15 3.29 -0.01; N -0.19 -1.65 3.01; N -0.19 -1.65 -3.03"}, "the highest saddle, in r²SCAN": {"on a hop in which": "the guest moves 1.6 Å", "guest's nearest atoms' distances, Å": {"Ti": [2.12, 2.32, 2.42, 2.42, 2.58, 2.58], "N": [2.62, 2.64, 2.64, 2.64]}, "guest's moment, μB": 0.0, "relaxation volume, Å³": 13.8, "atoms around the guest (x y z from it, Å)": "Ti 1.49 -1.50 0.00; Ti -2.03 1.12 0.00; Ti 0.75 1.69 1.55; Ti 0.75 1.69 -1.55; Ti -1.46 -1.51 1.49; Ti -1.46 -1.51 -1.49; N -0.39 -2.59 0.00; N 2.16 0.00 -1.51; N 2.16 0.00 1.51; N -0.42 2.60 0.00; Ti 3.08 1.01 0.00; N -2.90 0.02 1.52; N -2.90 0.02 -1.52; Ti 1.07 -0.94 -2.95; Ti 1.07 -0.94 2.95"}, "path": {"about": "Energies here are r²SCAN's with the quicker settings, over form A, which is the lowest with the final ones. These hops can be repeated without end, and each round advances the guest by 1.51 Å along [0 0 1] on average.", "forms": {"A": {"energy, eV": 0.0, "form": "The guest lies off the sites, 1.33 Å from the nearest. Empty or shared sites: Ti (1.3 Å from the guest), N (1.7 Å from the guest). An atom of Ti lies off the sites, 2.04 Å from the guest. An atom of N (3.1 Å from the guest) lies off the sites, 1.96 Å from an atom of Ti."}, "B": {"energy, eV": 0.07, "form": "The guest lies off the sites, 1.63 Å from the nearest."}}, "hops": [{"from": "B", "to": "B", "in which": "the guest moves 1.6 Å", "top, eV": 0.24}]}, "notes_on_the_results": {"doubts": ["With the quicker settings r²SCAN also found a structure 0.26 eV under the lowest interstitial, in which the defect has come apart or disordered the host. It isn't counted."]}, "run_times": ["r²SCAN relaxation of the perfect supercell, in our DFT code (96 atoms): 59 s on 16 vCPUs (AMD EPYC).", "r²SCAN single points at the full cutoff, on the fine mesh with a search for lower electronic states, and on the coarse mesh, in our DFT code, 6 runs (96 to 97 atoms): 681 to 1,086 s each on 16 vCPUs (AMD EPYC, Intel Xeon).", "single points in PBEsol, RPBE, optB86b-vdW, in our DFT code, 2 runs (96 to 97 atoms): 85 to 866 s each on 8 vCPUs (AMD EPYC).", "relaxations of a reference crystal or molecule in each functional, in our DFT code, 8 runs (2 to 6 atoms): 7 to 43 s each on 8 vCPUs (AMD EPYC).", "a search for forms and paths with the learned potential PET-MAD-S 1.6, which only proposes structures (97 atoms): 1,316 s on 8 vCPUs (AMD EPYC).", "a stretch of the search for the lowest path, which is many r²SCAN relaxations and elastic bands, in our DFT code, 6 runs (97 atoms): 1,926 to 2,857 s each on 16 vCPUs (AMD EPYC).", "single points in HSE06, in our DFT code (97 atoms): 45 s on one H200."]}